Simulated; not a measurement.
{"series": "Adsorption of the methylaluminium chlorides on Si(111), with one Cl on each top Si atom, beyond DFT", "what_changes": "the number of Cl", "about": "These values are gathered from the members' own records, and the series may have further members that aren't given here. A pair of members is compared in the methods that have both. The methods disagree on it if two put it in opposite orders, each by more than any stated margin, and it's otherwise too close to tell if one is within that margin. Signs are counted likewise. A percentage is null where the mean size is within the margin. Agreement between methods doesn't show that they're right.", "quantities": [{"quantity": "adsorption energy, in eV", "methods_and_checks": ["Plane-wave PAW DFT, with one adsorbate in a periodic slab's cell. A learned potential proposed the poses, r²SCAN+rVV10 relaxed the best, and the other functionals took its lowest structure, which they relaxed again on metals and left as it was elsewhere, so another form may be lower in them. Each value is for the lowest structure found in which the adsorbate stays whole, counted from the clean slab and the free adsorbate, and is negative for binding. A member that reacted in every start, or in effect in its lowest structure, is missing. Reactions weren't searched for and no barrier was calculated, so a member with no remark on a lower product may be only metastable too. Members can also differ in their cell, as each one's coverage shows, and unlike surfaces in their slab's thickness and in how fully they're ended. The methods beyond DFT are single points on r²SCAN+rVV10's structures. The RPA takes the whole slab and PBEsol's orbitals, and rSE adds renormalised single excitations. A CCSD(T)-corrected value is RPA+rSE's on the slab, or failing that r²SCAN+rVV10's, plus CCSD(T)'s difference from it on a capped cluster."], "members": [{"member": "AlMe3", "note": "0.9 per nm²; no bond to the surface; counted from the monomer, though its vapour can be largely dimers; the search also met a lower product of a reaction, at -1.47 eV in r²SCAN+rVV10; in r²SCAN+rVV10 its class is unchecked against measurements; in CCSD(T) its class is unchecked against measurements", "CCSD(T)-corrected": -0.36, "RPA+rSE": -0.37, "RPA": -0.28, "r²SCAN+rVV10": -0.38, "rev-vdW-DF2": -0.34, "RPBE-D3": -0.34, "HSE06-D3": -0.41, "ωB97M-V": -0.42}, {"member": "AlMe2Cl", "note": "0.9 per nm²; no bond to the surface; counted from the monomer, though its vapour can be largely dimers; in r²SCAN+rVV10 its class is unchecked against measurements; in CCSD(T) its class is unchecked against measurements", "CCSD(T)-corrected": -0.37, "RPA+rSE": -0.37, "RPA": -0.29, "r²SCAN+rVV10": -0.38, "rev-vdW-DF2": -0.35, "RPBE-D3": -0.34, "HSE06-D3": -0.43, "ωB97M-V": -0.43}, {"member": "AlCl3", "note": "0.9 per nm²; no bond to the surface; counted from the monomer, though its vapour can be largely dimers; in r²SCAN+rVV10 its class is unchecked against measurements; in CCSD(T) its class is unchecked against measurements", "CCSD(T)-corrected": -0.34, "RPA+rSE": -0.35, "RPA": -0.27, "r²SCAN+rVV10": -0.36, "rev-vdW-DF2": -0.32, "RPBE-D3": -0.3, "HSE06-D3": -0.43, "ωB97M-V": -0.41}], "agreement": {"margin": 0.05, "all methods": {"on_each_member's_sign": {"agree": 3, "disagree": 0}, "on_each_pair's_order": {"agree": 0, "disagree": 0, "too_close_to_tell": 3}}, "RPA+rSE against CCSD(T)-corrected": {"on_each_member's_sign": {"agree": 3, "disagree": 0}, "on_each_pair's_order": {"agree": 0, "disagree": 0, "too_close_to_tell": 3}, "mean_difference": -0.00667, "mean_absolute_difference_as_percent_of_the_mean_size": 1.9, "mean_absolute_difference_in_changes_between_members_as_percent_of_their_mean_size": null}, "RPA against CCSD(T)-corrected": {"on_each_member's_sign": {"agree": 3, "disagree": 0}, "on_each_pair's_order": {"agree": 0, "disagree": 0, "too_close_to_tell": 3}, "mean_difference": 0.0767, "mean_absolute_difference_as_percent_of_the_mean_size": 21.5, "mean_absolute_difference_in_changes_between_members_as_percent_of_their_mean_size": null}, "r²SCAN+rVV10 against CCSD(T)-corrected": {"on_each_member's_sign": {"agree": 3, "disagree": 0}, "on_each_pair's_order": {"agree": 0, "disagree": 0, "too_close_to_tell": 3}, "mean_difference": -0.0167, "mean_absolute_difference_as_percent_of_the_mean_size": 4.7, "mean_absolute_difference_in_changes_between_members_as_percent_of_their_mean_size": null}, "rev-vdW-DF2 against CCSD(T)-corrected": {"on_each_member's_sign": {"agree": 3, "disagree": 0}, "on_each_pair's_order": {"agree": 0, "disagree": 0, "too_close_to_tell": 3}, "mean_difference": 0.02, "mean_absolute_difference_as_percent_of_the_mean_size": 5.6, "mean_absolute_difference_in_changes_between_members_as_percent_of_their_mean_size": null}, "RPBE-D3 against CCSD(T)-corrected": {"on_each_member's_sign": {"agree": 3, "disagree": 0}, "on_each_pair's_order": {"agree": 0, "disagree": 0, "too_close_to_tell": 3}, "mean_difference": 0.03, "mean_absolute_difference_as_percent_of_the_mean_size": 8.4, "mean_absolute_difference_in_changes_between_members_as_percent_of_their_mean_size": null}, "HSE06-D3 against CCSD(T)-corrected": {"on_each_member's_sign": {"agree": 3, "disagree": 0}, "on_each_pair's_order": {"agree": 0, "disagree": 0, "too_close_to_tell": 3}, "mean_difference": -0.0667, "mean_absolute_difference_as_percent_of_the_mean_size": 18.7, "mean_absolute_difference_in_changes_between_members_as_percent_of_their_mean_size": null}, "ωB97M-V against CCSD(T)-corrected": {"on_each_member's_sign": {"agree": 3, "disagree": 0}, "on_each_pair's_order": {"agree": 0, "disagree": 0, "too_close_to_tell": 3}, "mean_difference": -0.0633, "mean_absolute_difference_as_percent_of_the_mean_size": 17.8, "mean_absolute_difference_in_changes_between_members_as_percent_of_their_mean_size": null}}}]}